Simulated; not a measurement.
{"series": "Reactions with HCOOH in the gas: protolysis, by its H–HCOO, at a precursor's Me-amd", "what_changes": "the precursor, which may be a fragment of one or the product of its earlier exchanges, and may never have been made", "about": "These values are gathered from the members' own records, and the series may have further members that aren't given here. A pair of members is compared in the methods that have both. The methods disagree on it if two put it in opposite orders, each by more than any stated margin, and it's otherwise too close to tell if one is within that margin. Signs are counted likewise. A percentage is null where the mean size is within the margin. Agreement between methods doesn't show that they're right.", "quantities": [{"quantity": "the reaction's enthalpy at 298 K, in kJ/mol", "methods_and_checks": ["Single points in def2-TZVPD in PySCF, on ωB97X-D3(BJ) structures (or in a few cases ωB97X-V's) that the learned potential OrbMol-v2 proposed, with harmonic thermal terms. Each is one reaction of free molecules in the gas, which was listed by rule, and the pair may react faster in another way. Against measurements on small molecules, ωB97M-V missed three of our five marks. Its reaction enthalpies are off by 7 kJ/mol on average (8%) in 27 cases with no transition metal, which passed, and by 20 (24%) in 14 with one, which missed. Its 16 rates of abstraction are off threefold on average, which passed. Its 12 other rates are off twentyfold, and their changes between like cases by 106%, which missed. The worst are its only two of transition metals: Ti(NMe2)4 with NH3 is ten million times too slow, for no known reason, and Fe(CO)4 with H2, which changes spin, 20,000 times too fast. Its 20 activation energies are off by 7 kJ/mol (42%), which missed. In that order CCSD(T), which lacks that Ti case, is off by 6%, 16%, elevenfold, eightfold and 21%. Four more cases have no calculated rate. Nearly all the rates are of silanes and germanes, and none is of Mo, W, Ru, Rh or Ir, nor of an exchange between centres, a silylation, an addition to an oxo or a transfer of O."], "members": [{"member": "Co(Me-amd)2 + HCOOH → Co(Me-amd)(HCOO) + HMe-amd (Me-amd is N,N'-dimethylacetamidinate, C4H9N2) (Co(Me-amd)2 as a quartet) (Co(Me-amd)(HCOO) as a quartet)", "ωB97M-V": -28.8, "PW6B95-D3(BJ)": -27.9, "PBE0-D3(BJ)": -23.4, "r²SCAN-D4": -25.3}, {"member": "Cu(Me-amd) + HCOOH → Cu(HCOO) + HMe-amd (Me-amd is N,N'-dimethylacetamidinate, C4H9N2)", "note": "Its own record has doubts.", "ωB97M-V": -36.3, "PW6B95-D3(BJ)": -33.6, "PBE0-D3(BJ)": -29.5, "r²SCAN-D4": -25.9}, {"member": "Ir(Me-amd)(CO)2 + HCOOH → Ir(HCOO)(CO)2 + HMe-amd (Me-amd is N,N'-dimethylacetamidinate, C4H9N2)", "ωB97M-V": 29.2, "PW6B95-D3(BJ)": 32.0, "PBE0-D3(BJ)": 39.9, "r²SCAN-D4": 30.5}, {"member": "Ni(Me-amd)2 + HCOOH → Ni(Me-amd)(HCOO) + HMe-amd (Me-amd is N,N'-dimethylacetamidinate, C4H9N2)", "note": "Its own record has doubts.", "ωB97M-V": -16.1, "PW6B95-D3(BJ)": -17.2, "PBE0-D3(BJ)": -12.3, "r²SCAN-D4": -10.2}, {"member": "Rh(Me-amd)(CO)2 + HCOOH → Rh(HCOO)(CO)2 + HMe-amd (Me-amd is N,N'-dimethylacetamidinate, C4H9N2)", "note": "Its own record has doubts.", "ωB97M-V": 10.3, "PW6B95-D3(BJ)": 12.4, "PBE0-D3(BJ)": 19.8, "r²SCAN-D4": 15.7}, {"member": "Ru(Me-amd)2(CO)2 + HCOOH → Ru(Me-amd)(HCOO)(CO)2 + HMe-amd (Me-amd is N,N'-dimethylacetamidinate, C4H9N2)", "ωB97M-V": 1.0, "PW6B95-D3(BJ)": 3.7, "PBE0-D3(BJ)": 11.4, "r²SCAN-D4": 0.7}, {"member": "Sc(Me-amd)Cp2 + HCOOH → Sc(HCOO)Cp2 + HMe-amd (Me-amd is N,N'-dimethylacetamidinate, C4H9N2) (Cp is cyclopentadienyl, C5H5)", "ωB97M-V": -48.8, "PW6B95-D3(BJ)": -49.0, "PBE0-D3(BJ)": -43.4, "r²SCAN-D4": -51.1}], "agreement": {"margin": 4.0, "all methods": {"on_each_member's_sign": {"agree": 6, "disagree": 0, "too_close_to_tell": 1}, "on_each_pair's_order": {"agree": 20, "disagree": 0, "too_close_to_tell": 1}}, "PW6B95-D3(BJ) against ωB97M-V": {"on_each_member's_sign": {"agree": 6, "disagree": 0, "too_close_to_tell": 1}, "on_each_pair's_order": {"agree": 21, "disagree": 0}, "mean_difference": 1.41, "mean_absolute_difference_as_percent_of_the_mean_size": 7.3, "mean_absolute_difference_in_changes_between_members_as_percent_of_their_mean_size": 5.4}, "PBE0-D3(BJ) against ωB97M-V": {"on_each_member's_sign": {"agree": 6, "disagree": 0, "too_close_to_tell": 1}, "on_each_pair's_order": {"agree": 21, "disagree": 0}, "mean_difference": 7.43, "mean_absolute_difference_as_percent_of_the_mean_size": 30.5, "mean_absolute_difference_in_changes_between_members_as_percent_of_their_mean_size": 9.7}, "r²SCAN-D4 against ωB97M-V": {"on_each_member's_sign": {"agree": 6, "disagree": 0, "too_close_to_tell": 1}, "on_each_pair's_order": {"agree": 20, "disagree": 0, "too_close_to_tell": 1}, "mean_difference": 3.41, "mean_absolute_difference_as_percent_of_the_mean_size": 17.1, "mean_absolute_difference_in_changes_between_members_as_percent_of_their_mean_size": 15.3}}}, {"quantity": "the enthalpy of the fastest path's highest saddle over the free reactants at 298 K, in kJ/mol", "methods_and_checks": ["Single points in def2-TZVPD in PySCF, on ωB97X-D3(BJ) structures (or in a few cases ωB97X-V's) that the learned potential OrbMol-v2 proposed, with harmonic thermal terms. Each is one reaction of free molecules in the gas, which was listed by rule, and the pair may react faster in another way. Against measurements on small molecules, ωB97M-V missed three of our five marks. Its reaction enthalpies are off by 7 kJ/mol on average (8%) in 27 cases with no transition metal, which passed, and by 20 (24%) in 14 with one, which missed. Its 16 rates of abstraction are off threefold on average, which passed. Its 12 other rates are off twentyfold, and their changes between like cases by 106%, which missed. The worst are its only two of transition metals: Ti(NMe2)4 with NH3 is ten million times too slow, for no known reason, and Fe(CO)4 with H2, which changes spin, 20,000 times too fast. Its 20 activation energies are off by 7 kJ/mol (42%), which missed. In that order CCSD(T), which lacks that Ti case, is off by 6%, 16%, elevenfold, eightfold and 21%. Four more cases have no calculated rate. Nearly all the rates are of silanes and germanes, and none is of Mo, W, Ru, Rh or Ir, nor of an exchange between centres, a silylation, an addition to an oxo or a transfer of O."], "members": [{"member": "Ir(Me-amd)(CO)2 + HCOOH → Ir(HCOO)(CO)2 + HMe-amd (Me-amd is N,N'-dimethylacetamidinate, C4H9N2)", "ωB97M-V": 15.4, "PW6B95-D3(BJ)": 27.4, "PBE0-D3(BJ)": 17.3, "r²SCAN-D4": 10.1}, {"member": "Ni(Me-amd)2 + HCOOH → Ni(Me-amd)(HCOO) + HMe-amd (Me-amd is N,N'-dimethylacetamidinate, C4H9N2)", "note": "Its own record has doubts.", "ωB97M-V": -40.7, "PW6B95-D3(BJ)": -37.3, "PBE0-D3(BJ)": -46.6, "r²SCAN-D4": -36.1}, {"member": "Rh(Me-amd)(CO)2 + HCOOH → Rh(HCOO)(CO)2 + HMe-amd (Me-amd is N,N'-dimethylacetamidinate, C4H9N2)", "note": "Its own record has doubts.", "ωB97M-V": -1.5, "PW6B95-D3(BJ)": 8.2, "PBE0-D3(BJ)": -1.0, "r²SCAN-D4": -7.1}, {"member": "Ru(Me-amd)2(CO)2 + HCOOH → Ru(Me-amd)(HCOO)(CO)2 + HMe-amd (Me-amd is N,N'-dimethylacetamidinate, C4H9N2)", "ωB97M-V": 7.6, "PW6B95-D3(BJ)": 12.5, "PBE0-D3(BJ)": 8.7, "r²SCAN-D4": -1.5}], "agreement": {"margin": 4.0, "all methods": {"on_each_member's_sign": {"agree": 2, "disagree": 1, "too_close_to_tell": 1}, "on_each_pair's_order": {"agree": 6, "disagree": 0}}, "PW6B95-D3(BJ) against ωB97M-V": {"on_each_member's_sign": {"agree": 3, "disagree": 0, "too_close_to_tell": 1}, "on_each_pair's_order": {"agree": 6, "disagree": 0}, "mean_difference": 7.5, "mean_absolute_difference_as_percent_of_the_mean_size": 46.0, "mean_absolute_difference_in_changes_between_members_as_percent_of_their_mean_size": 17.2}, "PBE0-D3(BJ) against ωB97M-V": {"on_each_member's_sign": {"agree": 3, "disagree": 0, "too_close_to_tell": 1}, "on_each_pair's_order": {"agree": 6, "disagree": 0}, "mean_difference": -0.6, "mean_absolute_difference_as_percent_of_the_mean_size": 14.4, "mean_absolute_difference_in_changes_between_members_as_percent_of_their_mean_size": 13.5}, "r²SCAN-D4 against ωB97M-V": {"on_each_member's_sign": {"agree": 2, "disagree": 0, "too_close_to_tell": 2}, "on_each_pair's_order": {"agree": 6, "disagree": 0}, "mean_difference": -3.85, "mean_absolute_difference_as_percent_of_the_mean_size": 37.7, "mean_absolute_difference_in_changes_between_members_as_percent_of_their_mean_size": 23.3}}}]}